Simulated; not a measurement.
{"formula": "Ba3InCmS6", "space_group": "R-3c", "property": "Bader charges", "method": {"name": "r²SCAN+rVV10, with Bader's analysis of the density", "program": "our DFT code", "known_error": "In our tests on over 100 crystals, our DFT code's and VASP's mean charges of an element differed by 0.01 e in the median, and by about 0.3 e at most, in perchlorates, where our DFT code's match a calculation with all the electrons."}, "notes": ["A Bader charge is not an oxidation state: in a salt it's usually smaller, and in an alloy it also counts how the atoms share the space.", "Our own script averages the atoms' charges, and gives any maximum of the density on a bond between two like atoms of a non-metal or metalloid to those atoms.", "The values leave out spin–orbit coupling.", "The remaining notes are on the crystal's structure and ground state.", "Nearly all the compounds of Cm from which the hull is built are copies of like elements' compounds, so a missing competing phase is likelier than usual.", "The gap in r²SCAN+rVV10 is typically 20 to 30% too narrow, by our tests.", "r²SCAN+rVV10 can choose the wrong magnetic order, or give one to a crystal that really has none."], "caution": "The crystal's structure or ground state is in some doubt; see the notes after the results.", "values": {"mean_charges_e": {"Ba": 1.49, "In": 1.39, "Cm": 1.82, "S": -1.28}, "mean_basin_volumes_Å3": {"Ba": 26.3, "In": 14.6, "Cm": 20.8, "S": 30.0}}, "structure": {"cell": {"a": 12.116, "c": 13.904}, "sites": [["Ba", "18e", 0.3802, 0, 0.25], ["In", "6b", 0, 0, 0], ["Cm", "6a", 0, 0, 0.25], ["S", "36f", 0.0274, 0.1848, 0.3846]], "relaxed_in": "r²SCAN+rVV10", "starting_structure": "a guess, made by putting other elements into another crystal's structure, with its cell estimated from like compounds, by learned potentials and a fit to DFT's volumes"}, "ground_state": {"method": "r²SCAN+rVV10", "program": "our DFT code", "energy_above_hull_meV_per_atom": 0, "magnetic_order": "antiferromagnetic", "kind_of_order_is_decided_in_this_method": false}, "notes_on_the_results": {"notes": ["The remaining notes are on the crystal's structure and ground state.", "The magnetic order is undecided, since the lowest states are too close to rank with confidence."]}, "run_times": {"this_property": ["Our DFT code, r²SCAN+rVV10 single point with Bader charges (22 atoms, 80 k-points, spin-polarised): 50 s on 16 vCPUs (Intel Xeon)."]}}